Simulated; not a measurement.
{"property": "ideal tensile strength", "host": "SiC", "host_structure": "zinc-blende", "load": "tension along [2 2 1]", "series": ["Ideal strengths of zinc-blende SiC", "The ideal strength of zinc-blende crystals in tension along [2 2 1]"], "definition": "The crystal is stretched along [2 2 1], which is z, with its atoms and the other five stresses relaxed. The x axis is along [1 -1 0]. The ideal strength is the first peak of the true stress against the engineering strain, along a path that keeps the cell's periodicity and the symmetry that the load leaves. It is an upper bound for a crystal with no defects, and real ones usually fail far below it.", "method": "r²SCAN, PBEsol and RPBE each relaxed the crystal and followed its own path, in VASP 6.6.1 (a patched build), in a cell of 2 atoms with 13,824 k-points and Gaussian smearing of 0.1 eV. All values are from plane waves to 600 eV and the PAW datasets Si and C_GW_new. Stresses were corrected for the basis's Pulay stress. An optimiser of ours relaxed whatever the load's symmetry leaves free, until what was left should change the stress by about 1% or 0.02 GPa, though a point, even the peak, can be some 6% high where the crystal is about to give way. The highest point was then nudged, within that symmetry, and relaxed again more tightly. A fall of under 2% or 0.03 GPa isn't counted as a peak. The peak is the highest calculated point, so its strain can be off by half a step, and its stress can be about 2% low. HSE06 is a single point at r²SCAN's peak, on 343 k-points. Its stress is the slope of its energy along that path, with r²SCAN's change to the finer mesh added, so it only estimates its own peak. The runs had no spin. r²SCAN's path was tested near its highest stress, and further back if it was unstable there. The test took the phonons by finite displacements (Phonopy), at the 16 wavevectors of a supercell of 32 atoms with 108 k-points, and long waves in every direction from the elastic constants under that stress. It misses instabilities at other wavevectors, and any that has healed by that strain. Wavevectors are in the conventional cell's reciprocal vectors. Gaps are those on the k-mesh. There is no spin–orbit coupling, zero-point motion or temperature.", "known_errors": "On the cases calculated so far, the main method missed its check against published measurements, most of them taken from abstracts or at second hand: the limit in tension should be at least the strength of the best whiskers, nanowires and sheets, and was 2.4 times that at the median of 31 axes. But it was over 10% below in 5, mostly fcc metals along [1 1 0], whose measurements are themselves doubtful. Over all, the order was right in 84% of the pairs whose measurements differ by over 30%. In a sample of cases, a finer k-mesh with less smearing moved most peaks by under 1%, but several metals' by up to 7%. Where a curve pauses, the mesh can also decide whether that pause counts as the first peak, and so change the value severalfold. Single points in a second code, our DFT code, on the same structures gave most peak stresses within 2%, and all over 1 GPa within 6%. Where PBEsol's peak was estimated in the same way as HSE06's, as a test, it missed that functional's own by 1% at the median, but by over 10% in a few cases.", "peak_stress_GPa": {"r2SCAN": 49.4, "PBEsol": 49.2, "RPBE": 44.3, "HSE06": 52.4}, "agreement": "The methods span 8.1 GPa, or 17% of their mean size.", "strain_at_the_peak_percent": {"r2SCAN": 17.5, "PBEsol": 17.5, "RPBE": 16.2}, "how_the_path_ends": {"r2SCAN, PBEsol and RPBE": "The stress passes through a smooth peak."}, "earlier_instability": "In r²SCAN no tested phonon or long wave is clearly unstable at a strain of 15.0%, where the stress is 99% of its highest.", "peak_stress_over_modulus_under_this_load_r2SCAN": 0.093, "unstrained_crystal": {"space_group": "F-43m (216)", "conventional_cell_to_which_the_indices_refer": {"r2SCAN": {"a_ang": 4.355}, "PBEsol": {"a_ang": 4.359}, "RPBE": {"a_ang": 4.399}}, "modulus_under_this_load_from_the_elastic_constants_r2SCAN_GPa": 532, "the_same_from_a_parabola_through_the_path's_first_three_points_r2SCAN_GPa": 534, "structure_r2SCAN": {"cell_ang": [[-1.54, -1.54, 2.177], [1.54, -1.54, 2.177], [0.0, 1.026, 2.903]], "atoms_ang": ["Si 0.000 0.000 0.000", "C 0.000 -0.513 1.815"]}}, "path_r2SCAN": {"columns": ["strain_percent", "stress_GPa", "energy_meV_per_atom", "volume_change_percent", "strain_along_x_percent", "strain_along_y_percent", "the_Si–C_bond_that_stretches_most_ang", "gap_eV"], "rows": ["0.0 | 0.0 | 0.0 | 0.0 | 0.0 | 0.0 | 1.886 | 1.72", "1.0 | 5.21 | 1.7 | 0.8 | 0.0 | -0.2 | 1.898 | 1.65", "2.5 | 12.5 | 10.2 | 2.0 | 0.1 | -0.6 | 1.918 | 1.52", "5.0 | 23.4 | 39.1 | 3.9 | 0.1 | -1.1 | 1.954 | 1.29", "7.5 | 32.6 | 83.8 | 5.9 | 0.2 | -1.7 | 1.994 | 1.05", "10.0 | 40.0 | 141.5 | 7.9 | 0.3 | -2.2 | 2.038 | 0.83", "12.5 | 45.6 | 209.2 | 9.9 | 0.4 | -2.7 | 2.089 | 0.64", "15.0 | 49.1 | 283.7 | 11.9 | 0.4 | -3.1 | 2.149 | 0.52", "17.5 | 49.4 | 361.0 | 14.1 | 0.5 | -3.3 | 2.234 | 0.56", "18.1 | 49.2 | 380.1 | 14.7 | 0.5 | -3.4 | 2.255 | 0.58", "18.8 | 48.2 | 399.2 | 15.3 | 0.5 | -3.4 | 2.284 | 0.63", "20.0 | 45.8 | 435.9 | 16.5 | 0.5 | -3.4 | 2.341 | 0.61"]}, "tests_of_stability_r2SCAN": {"columns": ["strain_percent", "lowest_phonon", "stiffness_of_the_softest_long_wave_GPa"], "rows": ["15.0 | 7.89 THz at q = (0, 0.5, -0.5) | 58.8"]}, "path_PBEsol_strain_percent_and_stress_GPa": "0.0 0.03; 1.0 4.87; 2.5 11.8; 5.0 22.0; 7.5 30.9; 10.0 38.1; 12.5 43.7; 15.0 47.6; 17.5 49.2; 20.0 47.8", "path_RPBE_strain_percent_and_stress_GPa": "0.0 0.0; 1.0 4.67; 2.5 11.3; 5.0 21.1; 7.5 29.4; 10.0 36.0; 12.5 41.0; 15.0 44.0; 16.2 44.3; 17.5 44.0; 20.0 40.1", "at_the_highest_stress_r2SCAN": {"space_group": "Cm (8)", "stresses_xx_yy_zz_yz_xz_xy_GPa_tension_positive": [-0.02, 0.03, 49.4, 0.04, 0.0, 0.0], "bonds_in_the_cell_with_their_lengths_unstrained_and_here_ang": ["1 Si–C: 1.89 to 2.23", "1 Si–C: 1.89 to 1.94", "2 Si–C: 1.89 to 1.87"], "structure": {"cell_ang": [[-1.547, -1.488, 2.508], [1.547, -1.488, 2.508], [0.0, 0.992, 3.445]], "atoms_ang": ["Si 0.000 -0.007 -0.033", "C 0.000 -0.489 2.148"]}}, "gaps_there_on_HSE06's_mesh_eV": {"HSE06": 1.44, "r2SCAN": 0.9}, "run_times": ["r²SCAN relaxation of the crystal, in VASP (2 atoms): 84 s on 16 vCPUs (Intel Xeon).", "r²SCAN relaxations along the path, in VASP, 3 runs (2 atoms): 1,211 to 1,442 s each on 16 vCPUs (AMD EPYC, Intel Xeon).", "HSE06 single point at the peak, in VASP (2 atoms): 150 s on 32 vCPUs (AMD EPYC).", "r²SCAN single point at the peak, in VASP (2 atoms): 13 s on 16 vCPUs (AMD EPYC).", "r²SCAN phonons and stiffness of the unstrained crystal, in VASP (32 atoms): 985 s on 32 vCPUs (AMD EPYC).", "r²SCAN phonons and stiffness of the strained crystal, in VASP (32 atoms): 2,272 s on 32 vCPUs (AMD EPYC).", "PBEsol relaxation of the crystal, in VASP (2 atoms): 13 s on 16 vCPUs (AMD EPYC).", "PBEsol relaxations along the path, in VASP (2 atoms): 867 s on 16 vCPUs (Intel Xeon).", "RPBE relaxation of the crystal, in VASP (2 atoms): 18 s on 16 vCPUs (AMD EPYC).", "RPBE relaxations along the path, in VASP (2 atoms): 958 s on 16 vCPUs (AMD EPYC)."]}